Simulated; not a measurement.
{"reaction": "Cu(hfac)(vtms) + H2O2 → Cu(vtms)(OOH) + Hhfac", "what": "Protolysis in the gas: the OOH of H2O2 takes the place of hfac on Cu, and that leaves with its H.", "abbreviations": {"vtms": "vinyltrimethylsilane, SiC5H12", "Hhfac": "hexafluoroacetylacetone (enol), C5H2O2F6", "hfac": "hexafluoroacetylacetonate, C5HO2F6"}, "about": "One reaction of two uncharged molecules in the gas. The first is a precursor for atomic layer or chemical vapour deposition, a fragment of one or the product of its earlier exchanges, and the other a co-reactant, etchant, by-product or radical that it may meet. Such reactions run where doses overlap, and are only analogues of those on a surface. The reaction was listed by rule, so the same pair may react faster in another way, and its molecules may never have been made. Each is taken as a monomer, though some, such as BH3 and many of Al's, dimerise. Formulas show which atoms are joined, and no multiple bonds.", "method": {"program": "PySCF 2.15.1, in Gaussian basis sets with density fitting. Elements beyond Kr have scalar-relativistic core potentials, and lighter ones no relativity.", "search": "The learned potential OrbMol-v2 searched each molecule's shapes, conformers and spins. It sought the path from random guesses with the bonds half made, and by drawing the free molecules together, and followed each saddle down on both sides. Isomers of one complex are taken to interconvert freely.", "structures": "The lowest few forms of each molecule and the lowest path's saddles were relaxed in ωB97X-D3(BJ), in def2-TZVP with def2-SVP on C and H. So were that path's intermediates, and the reactants' complex and the deepest one where the potential binds them by over 34 kJ/mol, in one whole spin. That functional also gave the harmonic vibrations (by finite differences), the dipoles, the Mayer bond orders and the Hirshfeld charges, whose free atoms are spherical, spin-restricted Hartree–Fock ones.", "energies": "Single points on those structures in def2-TZVPD, with no counterpoise correction. ωB97M-V is the main method, and each molecule has the spin that is lowest in it. Open shells are unrestricted, and so is a singlet saddle, pair's complex or molecule with a partly filled d shell, where ωB97X-D3(BJ) finds that lower. Those states were tested for stability only in that functional, from which the others start. The d⁰ molecules of Cr, Ru and Os were tested too, unless a doubt says otherwise, but are taken as open shells only where all four functionals prefer that by 8 kJ/mol or more, since exact exchange favours it. Other singlet molecules are restricted and untested. r²SCAN has no exact exchange, and usually puts barriers too low. Spin–orbit coupling is left out, but for the levels of free O, OH and halogen atoms, which are from separate first-order PBE0 runs in our DFT code.", "thermal_terms": "Ideal gases at 1 bar, of rigid rotors with unscaled harmonic vibrations, each in one conformer. The entropy of modes under about 100 cm⁻¹ is damped by Grimme's formula. All the methods share these terms.", "rates": "Transition-state theory from the free reactants over each saddle, with Eckart's tunnelling. That is in series with their meeting, as hard spheres 5 Å across, and with the products' parting, by detailed balance with such a meeting (or for a single product, with its falling apart at kT/h). They're forward rates, in the limit of high pressure, with any complex in a steady state. An error of 10 kJ/mol changes one eightfold at 300 °C. The shared entropies' error can be tenfold too, and isn't in the spread."}, "known_errors": ["Against measurements on small molecules, ωB97M-V missed three of our five marks. Its reaction enthalpies are off by 7 kJ/mol on average (8%) in 27 cases with no transition metal, which passed, and by 20 (24%) in 14 with one, which missed. Its 16 rates of abstraction are off threefold on average, which passed. Its 12 other rates are off twentyfold, and their changes between like cases by 106%, which missed. The worst are its only two of transition metals: Ti(NMe2)4 with NH3 is ten million times too slow, for no known reason, and Fe(CO)4 with H2, which changes spin, 20,000 times too fast. Its 20 activation energies are off by 7 kJ/mol (42%), which missed. In that order CCSD(T), which lacks that Ti case, is off by 6%, 16%, elevenfold, eightfold and 21%. Four more cases have no calculated rate. Nearly all the rates are of silanes and germanes, and none is of Mo, W, Ru, Rh or Ir, nor of an exchange between centres, a silylation, an addition to an oxo or a transfer of O.", "In 47 random cases with a rate, most of them small, a separate search from other random starts gave one over ten times higher in 1 (2%), by 300,000 times, and over ten times lower in 2.", "DFT refines only the potential's lowest saddle for a stage, unless that fails. "], "molecules": {"Cu(hfac)(vtms)": {"spin": "singlet", "reacting_bonds": ["Cu–O 1.97 Å, order 0.43; summed over that group's 2 donor atoms, 0.84"], "charges_e": ["Cu +0.46"], "dipole_D": 4.08, "symmetry_number": 1}, "H2O2": {"spin": "singlet", "reacting_bonds": ["H–O 0.97 Å, order 0.98"], "dipole_D": 1.85, "symmetry_number": 2}, "Cu(vtms)(OOH)": {"spin": "singlet", "reacting_bonds": ["Cu–O 1.82 Å, order 0.80; summed over that group's 2 donor atoms, 0.83"], "charges_e": ["Cu +0.42"], "dipole_D": 4.18, "symmetry_number": 1}, "Hhfac": {"spin": "singlet", "reacting_bonds": ["H–O 0.99 Å, order 0.88"], "dipole_D": 0.63, "symmetry_number": 1}}, "reaction_enthalpy_at_298_K_kJ_mol": {"ωB97M-V": 121.5, "PW6B95-D3(BJ)": 120.6, "PBE0-D3(BJ)": 121.6, "r²SCAN-D4": 120.7, "range": "1.0 kJ/mol, 1% of their mean size", "signs": "agree"}, "of_which_zero_point_kJ_mol": 0.8, "reaction_entropy_at_298_K_J_mol_K": 32.6, "ωB97M-V_reaction_free_energy_at_1_bar_kJ_mol": {"100 °C": 108.9, "200 °C": 105.2, "300 °C": 101.3, "400 °C": 97.4}, "paths": [{"whole_spin": "singlet", "tries": 76, "path": "The lowest found. A lower one may exist.", "stages": [{"no_barrier": "On the potential the free products can fall together into the reactants' complex with no barrier. ωB97X-D3(BJ) single points at 20 places on that approach, from +6 to -162 kJ/mol over those molecules in their lowest spins, show none over 4 kJ/mol, though one between two of them wouldn't show, and that functional and basis tend to bind more than ωB97M-V does."}], "lowest_complexes_found": [{"what": "the reactants' complex", "enthalpy_over_the_free_reactants_at_298_K_kJ_mol": {"ωB97M-V": -35.6, "PW6B95-D3(BJ)": -31.0, "PBE0-D3(BJ)": -31.5, "r²SCAN-D4": -35.5, "range": "4.6 kJ/mol, 14% of their mean size", "signs": "agree"}, "entropy_at_298_K_J_mol_K": -153.6, "parting": ["Cu–O 1.99 Å, order 0.41; summed over that group's 2 donor atoms, 0.74", "H–O 0.98 Å, order 0.95"], "forming": ["Cu–O 2.54 Å, order 0.09; summed over that group's 2 donor atoms, 0.11", "H–O 1.92 Å, order 0.04"], "charge_on_the_first_reactants_atoms_e": -0.01}]}], "rates": {"no_saddle": "The methods enter only by the reaction's free energy, so their agreement says nothing of the rate's error.", "°C": [100, 200, 300, 400], "log10_rate_constant_cm3_per_molecule_and_s": {"ωB97M-V": [-24.9, -21.2, -18.8, -17.1], "PW6B95-D3(BJ)": [-24.8, -21.1, -18.7, -17.0], "PBE0-D3(BJ)": [-24.9, -21.2, -18.8, -17.1], "r²SCAN-D4": [-24.8, -21.1, -18.7, -17.0], "range": [0.1, 0.1, 0.1, 0.1]}, "ωB97M-V_log10_chance_per_collision": [-15.5, -11.9, -9.5, -7.8], "ωB97M-V_limited_at_300_°C_by": "the products' parting, so this is only a ceiling, and the need to line up can make the real rate far lower"}, "run_times": ["search over shapes, conformers and spins, with the learned potential OrbMol-v2 (33 atoms): 151 s on 16 vCPUs (AMD EPYC).", "ωB97X-D3(BJ) relaxations and vibrations, and single points in four functionals, in PySCF (33 atoms): 8,057 s on 32 vCPUs (AMD EPYC).", "search over shapes, conformers and spins, with the learned potential OrbMol-v2, 3 runs (4 to 22 atoms): 14 to 79 s each on 4 vCPUs (AMD EPYC).", "ωB97X-D3(BJ) relaxations and vibrations, and single points in four functionals, in PySCF (4 atoms): 23 s on 4 vCPUs (AMD EPYC).", "ωB97X-D3(BJ) relaxations and vibrations, and single points in four functionals, in PySCF (22 atoms): 1,954 s on 8 vCPUs (AMD EPYC).", "ωB97X-D3(BJ) relaxations and vibrations, and single points in four functionals, in PySCF (15 atoms): 933 s on 16 vCPUs (Intel Xeon).", "search for a reaction's path, with the learned potential OrbMol-v2 (37 atoms): 2,840 s on 16 vCPUs (AMD EPYC).", "ωB97X-D3(BJ) single points along a path, in PySCF (37 atoms): 3,436 s on 32 vCPUs (AMD EPYC).", "ωB97X-D3(BJ) relaxation of a complex, its vibrations, and single points in four functionals, in PySCF (37 atoms): 17,393 s on 32 vCPUs (AMD EPYC)."]}